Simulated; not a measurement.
{"formula": "BeS", "space_group": "R3m", "property": "orbital make-up of the electronic states", "method": {"name": "r²SCAN, with Löwdin's projections of the states", "program": "our DFT code", "known_error": "In our tests on 61 crystals, our DFT code and VASP agreed within 0.05 eV on a centre and 1 point on a share nine times in ten, but another choice of orbitals often changes a share by 10 to 60% of itself, and typically moves a centre by 0.1 eV, or by 0.3 for an early metal's d and 0.7 for a metal's p."}, "notes": ["Our DFT code projects the states on free atoms' orbitals, made orthogonal by Löwdin's method, and our own script averages over energy, so counts and shares are approximate.", "A shell's centre is the mean energy of the middle 80% of its filled states, over all its element's atoms, and its marks are the means around their 10% and 90% points. Its count includes its share of the bonds, so a formally empty shell has one too.", "Energies are from the valence-band top, and states are counted down to −17 eV. A shell may have gaps between its marks, so its centre is a mean and needn't be a level. Weight in a distant band can pull a mark far out, and the centre too.", "The shares of the highest filled and the lowest empty state are means over any states that are degenerate with them. Those within 0.3 eV can differ, since a flatter band nearby can outweigh that state.", "The remaining notes are on the crystal's structure and ground state.", "The gap in r²SCAN is typically 20 to 30% too narrow, by our tests."], "caution": "Some of these results are doubtful; see the notes after them.", "structure": {"cell": {"a": 3.442, "c": 168.762}, "sites": [["Be", "3a", 0, 0, 0], ["Be", "3a", 0, 0, 0.0334], ["Be", "3a", 0, 0, 0.0668], ["Be", "3a", 0, 0, 0.1168], ["Be", "3a", 0, 0, 0.1668], ["Be", "3a", 0, 0, 0.2167], ["Be", "3a", 0, 0, 0.2667], ["Be", "3a", 0, 0, 0.3167], ["Be", "3a", 0, 0, 0.3834], ["Be", "3a", 0, 0, 0.4335], ["Be", "3a", 0, 0, 0.4834], ["Be", "3a", 0, 0, 0.5334], ["Be", "3a", 0, 0, 0.5834], ["Be", "3a", 0, 0, 0.6334], ["Be", "3a", 0, 0, 0.6834], ["Be", "3a", 0, 0, 0.7501], ["Be", "3a", 0, 0, 0.8001], ["Be", "3a", 0, 0, 0.8501], ["Be", "3a", 0, 0, 0.9001], ["Be", "3a", 0, 0, 0.95], ["S", "3a", 0, 0, 0.0125], ["S", "3a", 0, 0, 0.0459], ["S", "3a", 0, 0, 0.0793], ["S", "3a", 0, 0, 0.1293], ["S", "3a", 0, 0, 0.1793], ["S", "3a", 0, 0, 0.2292], ["S", "3a", 0, 0, 0.2792], ["S", "3a", 0, 0, 0.3292], ["S", "3a", 0, 0, 0.396], ["S", "3a", 0, 0, 0.446], ["S", "3a", 0, 0, 0.4959], ["S", "3a", 0, 0, 0.5459], ["S", "3a", 0, 0, 0.5959], ["S", "3a", 0, 0, 0.6458], ["S", "3a", 0, 0, 0.6959], ["S", "3a", 0, 0, 0.7626], ["S", "3a", 0, 0, 0.8126], ["S", "3a", 0, 0, 0.8626], ["S", "3a", 0, 0, 0.9125], ["S", "3a", 0, 0, 0.9625]], "relaxed_in": "r²SCAN", "starting_structure": "a guess, made by putting other elements into another crystal's structure, and relaxing or resizing it with learned potentials"}, "values": {"filled_shells": {"S 3p": {"electrons_per_atom": 4.5, "centre_eV": -2.75, "lower_mark_eV": -4.9, "upper_mark_eV": -0.9}}, "shares_within_0.3_eV_of_the_valence_band_top_percent": {"S 3p": 90, "the rest": 10}, "shares_within_0.3_eV_of_the_conduction_band_bottom_percent": {"S 3p": 1, "the rest": 99}, "shares_of_the_highest_filled_state_percent": {"S 3p": 93, "the rest": 7}, "shares_of_the_lowest_empty_state_percent": {"the rest": 100}}, "ground_state": {"method": "r²SCAN", "program": "our DFT code", "energy_above_hull_meV_per_atom": 0, "magnetic_order": "none"}, "notes_on_the_results": {"notes": ["The rest of the states lies in shells that aren't named, such as most elements' outer s, or in no orbital, as between the atoms. At the conduction-band bottom it is so large that the named shells are a poor description."]}, "run_times": {"this_property": ["Our DFT code, r²SCAN single point with density of states (40 atoms, 9×9×9 k-mesh, 19×19×19 k-mesh for the density of states): 9.8 min on 16 vCPUs (AMD EPYC)."]}}